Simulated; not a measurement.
{"series": "The size of Cr on a site of Hf in crystals with a gap, at the charge -2", "what_changes": "the host", "about": "These values are gathered from the members' own records, and the series may have further members that aren't given here. A pair of members is compared in the methods that have both. The methods disagree on it if two put it in opposite orders, each by more than any stated margin, and it's otherwise too close to tell if one is within that margin. Signs are counted likewise. A percentage is null where the mean size is within the margin. Agreement between methods doesn't show that they're right.", "quantities": [{"quantity": "the relaxation volume with the Fermi level tied to the valence band's edge, in Å³", "methods_and_checks": ["Plane-wave PAW DFT, from supercells' stresses, with each method on its own lattice. Against measurements, and as a share of their mean size, HSE06 missed the volumes of 12 dopants in Si, Ge, GaAs and diamond by 20% on average, the pressure shifts of 16 levels in Si, Ge, GaAs and InP by 19%, and the traceless dipoles of 6 defects in Si and diamond by 26%, with every clear sign right. Most of those levels' shifts are largely the band's own. No other host was checked, and so no oxide or nitride."], "members": [{"member": "monoclinic HfO2", "HSE06": 4.0, "DD-r²SCAN": 4.9, "r²SCAN": 4.5}, {"member": "polar Hf0.5Zr0.5O2 with its cations ordered", "HSE06": 3.1, "DD-r²SCAN": 3.2, "r²SCAN": 2.7}], "agreement": {"margin": 0.7, "all methods": {"on_each_member's_sign": {"agree": 2, "disagree": 0}, "on_each_pair's_order": {"agree": 1, "disagree": 0}}, "DD-r²SCAN against HSE06": {"on_each_member's_sign": {"agree": 2, "disagree": 0}, "on_each_pair's_order": {"agree": 1, "disagree": 0}, "mean_difference": 0.5, "mean_absolute_difference_as_percent_of_the_mean_size": 14.1, "mean_absolute_difference_in_changes_between_members_as_percent_of_their_mean_size": 88.9}, "r²SCAN against HSE06": {"on_each_member's_sign": {"agree": 2, "disagree": 0}, "on_each_pair's_order": {"agree": 1, "disagree": 0}, "mean_difference": 0.05, "mean_absolute_difference_as_percent_of_the_mean_size": 12.7, "mean_absolute_difference_in_changes_between_members_as_percent_of_their_mean_size": 100.0}}}]}